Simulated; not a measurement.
{"formula": "SrRuSn4", "space_group": "I4/mcm", "property": "Bader charges", "method": {"name": "r²SCAN, with Bader's analysis of the density", "program": "our DFT code", "known_error": "In our tests on over 100 crystals, our DFT code's and VASP's mean charges of an element differed by 0.01 e in the median, and by about 0.3 e at most, in perchlorates, where our DFT code's match a calculation with all the electrons."}, "notes": ["A Bader charge is not an oxidation state: in a salt it's usually smaller, and in an alloy it also counts how the atoms share the space.", "Our own script averages the atoms' charges, and gives any maximum of the density on a bond between two like atoms of a non-metal or metalloid to those atoms.", "Electrons between the atoms, as in an electride, count as an atom's unless the density has a maximum there.", "The values leave out spin–orbit coupling."], "structure": {"cell": {"a": 6.771, "c": 14.008}, "sites": [["Sr", "4c", 0, 0, 0], ["Ru", "4a", 0, 0, 0.25], ["Sn", "16l", 0.1584, 0.6584, 0.1652]], "relaxed_in": "r²SCAN", "starting_structure": "a guess, made by putting other elements into another crystal's structure, and relaxing or resizing it with learned potentials"}, "values": {"mean_charges_e": {"Sr": 1.38, "Ru": -0.86, "Sn": -0.13}, "mean_basin_volumes_Å3": {"Sr": 21.3, "Ru": 20.9, "Sn": 29.6}}, "ground_state": {"method": "r²SCAN", "program": "our DFT code", "energy_above_hull_meV_per_atom": 81, "magnetic_order": "none"}, "run_times": {"this_property": ["Our DFT code, r²SCAN single point with Bader charges (12 atoms, 288 k-points): 36 s on 4 vCPUs (AMD EPYC)."]}}